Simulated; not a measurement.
{"film": "amorphous In–Ga oxide (In:Ga = 3:1)", "defect": "an oxygen vacancy", "series": "Oxygen vacancies in amorphous In–Ga oxide (In:Ga = 3:1), from site to site", "method": "Plane-wave PAW DFT in our DFT code, at the one k-point (¼, ¼, ¼) and at the film's own fixed lattice. r²SCAN found the structures, with the middle of a smooth cutoff at 330 eV in the searches and then at 540 eV. HSE06, DD-PBE0 and HISS are single points at those structures, at 510 eV. DD-PBE0 has 1/ε∞ = 0.255 of exact exchange, by the film's calculated ε∞, and HISS is a double range-separated hybrid. An even number of electrons was relaxed without spin, and then tested for a lower magnetic state in r²SCAN, but in the hybrids only at saddles with a narrow gap. \"HSE06, relaxed\" is no single point, but has each structure converged again in HSE06. At each charge DFT relaxed starting structures about the site, and for a full shell that stayed there a learned potential proposed more. The lowest form at the site was taken, which needn't be the lowest in the cell. Where hops were searched, it then settled, step by step, into any lower minimum that it reaches with its electrons kept, either over less than 0.2 eV or, if that minimum is no hop away, by a way no higher than its lowest hop. Values are for the settled form unless they say otherwise. A vacancy lies at that O site of the perfect film which is left over when all O are matched to those by the least movement, so it can move while trapped electrons stay on some of the same metals. An ionised one often settles at another site, and its main level then includes that move. Annealing, which wasn't done, would let an ionised one find lower sites and the glass close up further about it, and so raise its levels. A hop moves an O or H by over 1.5 Å to another site, or changes what an H is bonded to. It keeps any trapped electrons at every minimum and saddle on its way, and in r²SCAN has a barrier back of at least 0.15 eV. Its barrier is r²SCAN's highest saddle over the start, with no zero-point energy or correction for images. Where it has several, those within 0.1 eV of that one were tested too, and some lower ones, as where its prefactor is large. Its rate adds the waiting time over any of them that lengthens the wait by a quarter or more in some method. An untested one may still be the slowest. A rate is along that one way, and counts no time in any minimum but the start. A hop's end may fall further. A single hop may be undone, so these aren't the activation energies of diffusion. Climbing-image nudged elastic bands (NEBs) ran towards the likeliest neighbouring minima. A saddle was sought at each hump, and any that converged was relaxed down both sides, until saddles, or NEBs with no hump, joined the two ends, or a few rounds had run. The lowest hops found are given, with each sort of end in turn. Rates are from harmonic transition-state theory with quantum modes and no thermal expansion, times Skodje and Truhlar's tunnelling factor for a parabolic barrier. A prefactor is one saddle's rate divided by exp(−barrier/kT), so it includes the zero-point energy, which the barrier leaves out. Every method's rate has r²SCAN's prefactor, in which any other mode within 15 cm⁻¹ of zero counts as 15. The modes are the whole cell's, at the lower cutoff. Structures and charges are r²SCAN's. In, Ga and Zn count as bonded to O within 2.65, 2.35 and 2.5 Å, and to H within 2.45, 2.2 and 2.25. A bond to O is broken or made if it passes that by 0.15 Å on both sides. Coordinates are in Å from the O, the vacant site, the H or the middle of two H.", "film's_making": "The film is modelled by 8 cubic, periodic and stoichiometric cells of 180 atoms, with no surface and no hydrogen of their own. A learned potential cooled each from a melt, at 10 K/ps from 1,900 to 700 K, at no pressure. r²SCAN relaxed the cells to zero pressure, though a cube keeps a shear stress of about 1 GPa, and aged them: it put a vacancy (neutral, and +2) or a proton at each O, or a hydride beside each metal atom, relaxed, undid that and relaxed again, and kept any form that was over 0.04 eV lower with no O–O or metal–metal bond. A wider search can still find lower ones. A sputtered or ALD film isn't made so, and its structure may differ.", "known_errors": "At 34 sites r²SCAN's search was repeated with twice the effort and another seed. Of their 50 lowest barriers, 37 stayed within 0.05 eV. The rest moved by a median of 24%, and three several-fold, mostly as the defect began in another form. At the full cutoff and with opposite finite differences, 12 hops' r²SCAN prefactors moved by 0.08 of a decade (root mean square; 20%), but the harmonic approximation itself wasn't tested. Converged again in cells eight times as large, in r²SCAN at the lower cutoff, 61 barriers moved by 0.10 eV (root mean square; 12% of their mean), and most where the defect rearranges the film widely. Nine more had saddles whose filled level lay over r²SCAN's conduction edge or within 0.3 eV of it, and at least four of those ionised. Even with their electrons kept at the defect, the nine fell by 25% on average (17% in HSE06 at those structures), and two by over 75%. At the same structures, 31 r²SCAN barriers differed in VASP by 0.05 eV (root mean square; 6%). Against the RPA at the same structures, 36 barriers of defects with H were on average 12% lower in r²SCAN, and 7 to 8% in HSE06 and DD-PBE0, while HISS's scattered by 12%. For 24 of bare vacancies, the root mean square difference was 5% in HSE06 and DD-PBE0, 10% in r²SCAN and 14% in HISS. ", "lab_check": "We found no measured barrier or rate that is known to be this defect's, so these values are unchecked. Models of films' anneals and transistors' drift that were built on like calculations have missed their tests against measurements.", "cell": {"atoms": "In54 Ga18 O108", "side_Å": 13.35, "film's_density_g/cm³": 6.51}, "site": "cell 3, site 144 (In2Ga), an O that was chosen at random, apart from its cell's others", "charges": [{"charge": "+2", "start": {"vacant_O_site_in_the_perfect_film,_which_isn't_the_chosen_one": {"its_metals_(and_how_many_O_each_has)": "Ga at 1.86 Å (4 O), In at 2.15 Å (5 O), In at 2.26 Å (6 O), In at 2.55 Å (6 O)", "Bader_charge_e": -1.3, "electron's_potential_energy_over_the_mean_at_O_eV": -0.26}}, "search": "18 relaxations at neighbouring places, 52 NEBs and 56 saddles", "hops": [{"hop": "the vacancy moves", "saddles_on_the_way": 2, "at_the_highest": "a rearrangement on the way", "film's_change": {"furthest_move": "O by 1.76 Å", "move_over_0.5_Å": "4 O, 1 Ga and 1 In", "bonds_broken": "4 In–O and 2 Ga–O", "bonds_made": "3 In–O and 1 Ga–O"}, "saddle": {"its_unstable_mode_moves_most": "O", "moving_O's_metals": "In at 2.11 Å (6 O), In at 2.19 Å (6 O), Ga at 2.31 Å (5 O), In at 2.42 Å (6 O)", "atoms_within_3.5_Å_of_the_moving_O_xyz": "O 0.00 0.00 0.00; In 1.60 -0.41 -1.31; In -1.86 -0.01 1.17; Ga 1.03 -1.24 1.65; In -0.69 1.62 -1.66; O -0.59 -1.05 2.55; O -2.53 1.11 -0.59; O 1.98 0.42 2.03; O 2.39 -1.62 0.25; O -1.27 -0.48 -2.62; In -1.32 -2.27 -1.36; Ga 1.94 2.06 1.01; O -2.46 -1.86 0.31; O 0.70 -2.15 -2.16; O 2.81 1.34 -0.49; O 1.12 1.24 -2.69; O 0.29 3.09 0.93", "imaginary_wavenumber_cm⁻¹": 125}, "end": {"metals_about_the_emptied_site": "In2Ga"}, "end_over_the_start_eV": {"r²SCAN": -0.19, "HSE06": -0.23, "DD-PBE0": -0.23, "HISS": -0.31, "HSE06, relaxed": -0.21}, "barrier_eV": {"r²SCAN": 0.28, "HSE06": 0.25, "DD-PBE0": 0.25, "HISS": 0.21, "HSE06, relaxed": 0.26}, "barrier's_range_across_methods": {"eV": 0.06, "percent_of_their_mean": 26}, "zero-point_change_eV": -0.01, "other_saddles_that_slow_it": [{"over_r²SCAN's_highest_eV": {"r²SCAN": -0.15, "HSE06": -0.14, "DD-PBE0": -0.14, "HISS": -0.11}, "imaginary_wavenumber_cm⁻¹": 72, "zero-point_change_eV": 0.0, "prefactor_THz": {"100 °C": 2.7, "250 °C": 2.9, "400 °C": 3.0}}], "rates": {"100 °C": {"prefactor_THz": 9.0, "log10_of_the_rate_per_second": {"r²SCAN": 9.2, "HSE06": 9.5, "DD-PBE0": 9.6, "HISS": 10.0, "HSE06, relaxed": 9.4}, "range_in_decades": 0.8}, "250 °C": {"prefactor_THz": 9.0, "log10_of_the_rate_per_second": {"r²SCAN": 10.2, "HSE06": 10.5, "DD-PBE0": 10.5, "HISS": 10.8, "HSE06, relaxed": 10.4}, "range_in_decades": 0.6}, "400 °C": {"prefactor_THz": 9.1, "log10_of_the_rate_per_second": {"r²SCAN": 10.8, "HSE06": 11.0, "DD-PBE0": 11.0, "HISS": 11.2, "HSE06, relaxed": 10.9}, "range_in_decades": 0.4}}, "notes": ["Its rates count the other saddle given too, while the barrier and the prefactor beside them are those of r²SCAN's highest alone. A height over it is from single points at both saddles, as the search left them, with spin tested only at a narrow gap. Relaxed HSE06 takes HSE06's."]}, {"hop": "the vacancy moves", "saddles_on_the_way": 1, "film's_change": {"furthest_move": "O by 2.14 Å", "move_over_0.5_Å": "4 O and 2 Ga", "bonds_broken": "1 In–O and 2 Ga–O", "bonds_made": "2 In–O and 2 Ga–O"}, "saddle": {"its_unstable_mode_moves_most": "O", "moving_O's_metals": "In at 2.05 Å (5 O), In at 2.13 Å (5 O), In at 2.15 Å (5 O)", "atoms_within_3.5_Å_of_the_moving_O_xyz": "O 0.00 0.00 0.00; In -0.14 -1.82 -0.93; In 0.47 1.48 1.46; In -0.54 1.49 -1.45; O -0.42 -0.31 -2.71; O -0.42 2.78 0.18; O -1.26 0.71 2.47; Ga -2.06 -0.78 1.95; O 1.01 -2.69 0.87; O 2.00 0.37 2.25; O -2.15 -1.93 -1.32; In 2.52 -1.40 1.41; O 2.12 1.78 -1.62", "imaginary_wavenumber_cm⁻¹": 86}, "end": {"metals_about_the_emptied_site": "In3Ga"}, "end_over_the_start_eV": {"r²SCAN": -0.33, "HSE06": -0.25, "DD-PBE0": -0.24, "HISS": -0.16, "HSE06, relaxed": -0.28}, "barrier_eV": {"r²SCAN": 0.37, "HSE06": 0.36, "DD-PBE0": 0.36, "HISS": 0.33, "HSE06, relaxed": 0.37}, "barrier's_range_across_methods": {"eV": 0.04, "percent_of_their_mean": 12}, "zero-point_change_eV": 0.0, "rates": {"100 °C": {"prefactor_THz": 3.2, "log10_of_the_rate_per_second": {"r²SCAN": 7.5, "HSE06": 7.6, "DD-PBE0": 7.7, "HISS": 8.0, "HSE06, relaxed": 7.5}, "range_in_decades": 0.6}, "250 °C": {"prefactor_THz": 3.3, "log10_of_the_rate_per_second": {"r²SCAN": 8.9, "HSE06": 9.1, "DD-PBE0": 9.1, "HISS": 9.3, "HSE06, relaxed": 9.0}, "range_in_decades": 0.4}, "400 °C": {"prefactor_THz": 3.4, "log10_of_the_rate_per_second": {"r²SCAN": 9.7, "HSE06": 9.8, "DD-PBE0": 9.8, "HISS": 10.1, "HSE06, relaxed": 9.8}, "range_in_decades": 0.3}}}, {"hop": "the vacancy moves", "saddles_on_the_way": 3, "film's_change": {"furthest_move": "O by 2.15 Å", "move_over_0.5_Å": "5 O and 2 In", "bonds_broken": "6 In–O and 1 Ga–O", "bonds_made": "5 In–O and 1 Ga–O"}, "saddle": {"its_unstable_mode_moves_most": "O", "moving_O's_metals": "Ga at 1.83 Å (4 O), In at 2.26 Å (6 O)", "atoms_within_3.5_Å_of_the_moving_O_xyz": "O 0.00 0.00 0.00; Ga 1.51 -1.01 -0.22; In -2.24 0.13 -0.24; In -0.15 1.53 -2.29; O 1.26 -1.84 -1.86; In -1.36 0.05 2.63; O -2.22 1.40 1.40; O -2.17 -1.69 -1.45; O -2.11 1.48 -1.80; O -2.41 -1.49 1.39; O 3.19 -0.25 -0.13; O 2.38 1.58 1.88; O 1.90 0.96 -2.67; O 1.89 -2.76 0.73", "imaginary_wavenumber_cm⁻¹": 110}, "end": {"metals_about_the_emptied_site": "In2Ga"}, "end_over_the_start_eV": {"r²SCAN": -0.45, "HSE06": -0.53, "DD-PBE0": -0.54, "HISS": -0.69, "HSE06, relaxed": -0.53}, "barrier_eV": {"r²SCAN": 0.39, "HSE06": 0.36, "DD-PBE0": 0.36, "HISS": 0.31, "HSE06, relaxed": 0.37}, "barrier's_range_across_methods": {"eV": 0.08, "percent_of_their_mean": 21}, "zero-point_change_eV": 0.01, "other_saddles_that_slow_it": [{"over_r²SCAN's_highest_eV": {"r²SCAN": -0.01, "HSE06": 0.01, "DD-PBE0": 0.01, "HISS": 0.05}, "imaginary_wavenumber_cm⁻¹": 74, "zero-point_change_eV": 0.0, "prefactor_THz": {"100 °C": 1.5, "250 °C": 1.6, "400 °C": 1.6}}], "rates": {"100 °C": {"prefactor_THz": 1.2, "log10_of_the_rate_per_second": {"r²SCAN": 6.6, "HSE06": 6.8, "DD-PBE0": 6.9, "HISS": 7.2, "HSE06, relaxed": 6.8}, "range_in_decades": 0.5}, "250 °C": {"prefactor_THz": 1.3, "log10_of_the_rate_per_second": {"r²SCAN": 8.1, "HSE06": 8.3, "DD-PBE0": 8.3, "HISS": 8.5, "HSE06, relaxed": 8.3}, "range_in_decades": 0.4}, "400 °C": {"prefactor_THz": 1.4, "log10_of_the_rate_per_second": {"r²SCAN": 9.0, "HSE06": 9.1, "DD-PBE0": 9.1, "HISS": 9.3, "HSE06, relaxed": 9.1}, "range_in_decades": 0.3}}, "notes": ["Its rates count the other saddle given too, while the barrier and the prefactor beside them are those of r²SCAN's highest alone. A height over it is from single points at both saddles, as the search left them, with spin tested only at a narrow gap. Relaxed HSE06 takes HSE06's."]}]}, {"charge": "0", "start": {"vacant_O_site_in_the_perfect_film": {"its_metals_(and_how_many_O_each_has)": "Ga at 1.82 Å (4 O), In at 2.23 Å (5 O), In at 2.24 Å (5 O)", "Bader_charge_e": -1.3, "electron's_potential_energy_over_the_mean_at_O_eV": -0.15}, "trapped_electrons": {"of_the_highest_filled_level": "Ga with 3 O has 28% (and gains 0.82 e), In with 4 O has 11% (and gains 0.30 e)", "closest_of_those_metals": "Ga–In at 2.91 Å, against 3.36 in the perfect film"}}, "search": "12 relaxations at neighbouring places, 16 NEBs and 24 saddles", "ionising": "It can give electrons to the conduction band. In r²SCAN the lowest such way found has its top 0.55 eV over the start. That is only an upper bound, and has no rate, since the band lies well over its true edge at this k-point. That way is lower than any hop that was found at this charge, so in r²SCAN it would probably ionise first.", "hops": [{"hop": "the vacancy moves", "saddles_on_the_way": 1, "film's_change": {"furthest_move": "O by 2.35 Å", "move_over_0.5_Å": "1 O and 1 In", "bonds_broken": "4 In–O", "bonds_made": "4 In–O and 1 Ga–O"}, "saddle": {"its_unstable_mode_moves_most": "O", "moving_O's_metals": "In at 2.07 Å (4 O), In at 2.17 Å (5 O)", "atoms_within_3.5_Å_of_the_moving_O_xyz": "O 0.00 0.00 0.00; In 0.22 0.41 -2.02; In -1.19 -1.46 1.07; Ga 2.56 0.15 0.63; In 0.07 1.50 2.19; O -1.72 0.32 2.05; In -2.51 1.40 0.15; O -0.78 2.69 0.67; O 1.05 -2.84 -0.44; O 0.28 2.55 -2.12; O -1.54 0.49 -3.09", "imaginary_wavenumber_cm⁻¹": 236}, "end": {"trapped_electrons": {"of_the_highest_filled_level": "In with 3 O has 24% (and gains 0.73 e), In with 5 O has 7% (and gains 0.21 e), In with 4 O has 7% (and gains 0.22 e)", "closest_of_those_metals": "In–In at 3.18 Å, against 3.09 in the perfect film"}, "metals_about_the_emptied_site": "In4"}, "end_over_the_start_eV": {"r²SCAN": -0.04, "HSE06": -0.1, "DD-PBE0": -0.1, "HISS": -0.06}, "barrier_eV": {"r²SCAN": 1.2, "HSE06": 1.39, "DD-PBE0": 1.46, "HISS": 1.86, "HSE06, relaxed": 1.39}, "barrier's_range_across_methods": {"eV": 0.66, "percent_of_their_mean": 45}, "zero-point_change_eV": -0.06, "rates": {"100 °C": {"prefactor_THz": 330.0, "log10_of_the_rate_per_second": {"DD-PBE0": -5.2}}, "250 °C": {"prefactor_THz": 270.0, "log10_of_the_rate_per_second": {"DD-PBE0": 0.4}}, "400 °C": {"prefactor_THz": 250.0, "log10_of_the_rate_per_second": {"DD-PBE0": 3.5}}}, "notes": ["At the saddle, in r²SCAN, HSE06, HISS and relaxed HSE06, the highest filled level lies over the conduction edge or within 0.3 eV of it, so in a larger cell the band may take its electrons.", "At the end, relaxing in HSE06 led to another structure, with a move of 1.3 Å, so that has no value."]}], "notes": ["Its first way out only rearranged the O about it, while its electrons stayed on the same two metals. The search went on past such minima, and counted them as its own site."]}], "note_on_the_runs": "A run of rough relaxations has up to four, with the time of all and the steps of the longest.", "run_times": ["rough r²SCAN relaxations of a search, in our DFT code, 6 runs (179 atoms): 209 to 570 s each on 8 vCPUs (AMD EPYC).", "rough r²SCAN bands, with their saddles and descents, in our DFT code, 64 runs (179 atoms): 120 to 3,399 s each on 8 vCPUs (AMD EPYC, AMD EPYC 9755, Intel Xeon).", "rough r²SCAN relaxations of a search, in our DFT code, 3 runs (179 atoms): 713 to 1,769 s each on 4 vCPUs (AMD EPYC, Intel Xeon).", "r²SCAN saddle search and single point, in our DFT code, 5 runs (179 atoms): 351 to 1,202 s each on 8 vCPUs (AMD EPYC, Intel Xeon).", "single points in HSE06, DD-PBE0, HISS, with the search for lower states, in our DFT code, 8 runs (179 atoms): 41 to 109 s each on one H100.", "HSE06 saddle search and single point, in our DFT code, 4 runs (179 atoms): 31 to 40 s each on one H100.", "r²SCAN relaxation and single point, in our DFT code, 4 runs (179 atoms): 195 to 328 s each on 8 vCPUs (AMD EPYC, Intel Xeon).", "HSE06 relaxation and single point, in our DFT code, 4 runs (179 atoms): 23 to 48 s each on one H100.", "the whole cell's rough r²SCAN force constants, by finite differences, in our DFT code, 8 runs (179 atoms): 203 to 264 s each on one H100.", "rough r²SCAN bands, with their saddles and descents, in our DFT code, 4 runs (179 atoms): 26 to 88 s each on one H100.", "single points in r²SCAN, HSE06, DD-PBE0, HISS, with the search for lower states, in our DFT code, 4 runs (179 atoms): 43 to 63 s each on one H100."]}